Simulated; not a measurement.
{"property": "how strain changes a point defect's energies", "host": "rhombohedral LaAlO3", "formula": "LaAlO3", "defect": "an interstitial H", "symbol": "H_i", "method": "Plane-wave PAW DFT, in a supercell of 160 sites with one k-point away from Γ, Gaussian smearing of 0.01 eV and no symmetry, at 0 K and without vibrations, dispersion or spin–orbit coupling. Each charge starts from its own lowest site, structure and spin, which a search of many sites, rebonded shapes and random moves had found in r²SCAN and HSE06, without strain and with an older build. HSE06 relaxed the atoms to 0.005 eV/Å without strain, and to 0.01 at each strain of the series. DD-r²SCAN and r²SCAN each moved the atoms again, without strain. Each method has its own lattice and elastic constants, and its cutoff's middle is 510 eV in HSE06, 570 eV in DD-r²SCAN and 570 eV in r²SCAN. DD-r²SCAN is a dielectric-dependent global hybrid on r²SCAN, whose 22.6% of exact exchange is the inverse of r²SCAN's optical permittivity. Each relaxed cell was searched for lower electronic states. A strained one starts from the unstrained structure and magnetic order, so another form may come lower under strain. Dipoles come from the stress less the perfect supercell's, averaged over the defect's own symmetry. Charged formation energies have Kumagai and Oba's correction, with r²SCAN's static permittivity and its slope in the strain. Their dipoles take the band edge's own slope, in place of the program's estimated offset.", "known_error": "Against measurements, and as a share of their mean size, HSE06 missed the volumes of 12 dopants in Si, Ge, GaAs and diamond by 20% on average, the pressure shifts of 16 levels in Si, Ge, GaAs and InP by 19%, and the traceless dipoles of 6 defects in Si and diamond by 26%, with every clear sign right. Most of those levels' shifts are largely the band's own. No other host was checked, and so no oxide or nitride.", "definitions": "Strain and stress are positive in tension. The conventional cell's a lies along x and its b in the plane of x and y, and tensors are listed as xx, yy, zz, yz, xz and xy. The elastic dipole is minus the formation energy's slope in the strain, with the atoms' chemical potentials fixed. The relaxation volume is that energy's slope in the pressure, where 1 Å³ is 6.24 meV/GPa. It's the crystal's change of volume at a fixed number of sites. An atom's listed neighbours are only its nearest, and may leave out bonds that are over about a tenth longer. A charged defect's values depend on where its electrons go, and have the Fermi level tied to the valence band's top unless they name the conduction band. Where a strain splits either edge, dipoles and slopes take its mean, while the series takes the highest valence state and the lowest conduction one. Under biaxial strain the crystal is a film on the named plane with a free face, and under uniaxial stress a bar along the named direction with free sides, both by linear elasticity. Slopes are for the printed orientation under each equivalent plane or direction. The series takes at each sign the one that lowers the energy most, as if the defect could turn. Each charge is oriented and turned by itself, so the difference of two charges' printed slopes needn't be a level's. The values hold only for the printed form and its copies under the host's symmetry. Any form on an unlike site or along an unlike bond wasn't strained, though it can lie close in energy and have slopes of the other sign.", "notes": ["This host's stress is far from linear in a strain of 1%, so its elastic constants, and the volumes and slopes that rest on them, are rough.", "At a uniaxial strain of -1% in HSE06, the charge +1 may have changed its form, as an atom moved 0.47 Å.", "The series has no value for the charge +1 at a biaxial strain of -2% and a biaxial strain of -1%, since the whole supercell distorted, so the strained host may not be stable around it.", "At a biaxial strain of -2% in HSE06, the charge -1 may have changed its form, as its energy is 97 meV higher than the stresses account for.", "At a biaxial strain of +2% in HSE06, the charge -1 may have changed its form, as an atom moved 0.77 Å and its energy is 71 meV lower than the stresses account for.", "At a uniaxial strain of +1% in HSE06, the charge -1 may have changed its form, as its energy is 18 meV higher than the stresses account for."], "host_crystal": {"space_group": "R-3c", "a_b_c_Å": {"HSE06": [5.359, 5.359, 13.07], "DD-r²SCAN": [5.341, 5.341, 13.046], "r²SCAN": [5.369, 5.369, 13.111]}, "volume_per_atom_Å3": {"HSE06": 10.83, "DD-r²SCAN": 10.74, "r²SCAN": 10.91}, "bulk_modulus_GPa": {"HSE06": 200, "DD-r²SCAN": 211, "r²SCAN": 200}, "elastic_constants_in_HSE06_GPa": {"C11": 333, "C12": 166, "C13": 95, "C14": 47, "C24": -47, "C33": 425, "C44": 115, "C56": 47, "C66": 83}, "band_gap_eV": {"HSE06": 5.46, "DD-r²SCAN": 6.22, "r²SCAN": 4.39}, "gap_under_pressure_meV_per_GPa": {"HSE06": -9.1, "DD-r²SCAN": -8.3, "r²SCAN": -5.9}, "dipole_to_add_per_unit_charge_for_the_conduction_band_in_HSE06_eV": [-3.9, -3.9, 2.6, 0.0, 0.0, 0.0]}, "states": [{"charge": 1, "net_spin_μB": 0, "structure_in_HSE06": {"point_group_within_0.1_Å": "1", "in_words": "One H lies between the sites, with 1 O at 0.98 Å.", "nearest_atoms_Å": ["H 0.00 0.00 0.00", "O -0.70 -0.14 0.66"]}, "Bader_charges_and_volumes_in_HSE06": "H +0.56 e and 1.1 Å³; the perfect host's Al +2.59 e and 3.1 Å³; the perfect host's La +2.19 e and 16.3 Å³; the perfect host's O -1.59 e and 11.6 Å³", "elastic_dipole_eV": {"HSE06": [6.8, 4.0, 4.6, -2.2, 4.0, -1.9], "DD-r²SCAN": [6.8, 3.9, 5.0, -2.5, 4.5, -2.3], "r²SCAN": [6.7, 4.3, 4.5, -2.3, 4.2, -1.9]}, "relaxation_volume_Å3": {"HSE06": 4.1, "DD-r²SCAN": 4.0, "r²SCAN": 4.1}, "relaxation_volume_with_the_Fermi_level_at_the_conduction_band_Å3": {"HSE06": 2.7, "DD-r²SCAN": 2.6, "r²SCAN": 3.2}, "slopes_of_the_formation_energy": {"meV_per_%_of_biaxial_strain": {"(0 0 1)": {"HSE06": -87, "DD-r²SCAN": -86, "r²SCAN": -90}}, "meV_per_%_of_strain_under_uniaxial_stress": {"[1 0 0]": {"HSE06": -55, "DD-r²SCAN": -58, "r²SCAN": -53}, "[1 1 0]": {"HSE06": 46, "DD-r²SCAN": 54, "r²SCAN": 45}, "[0 1 0]": {"HSE06": -48, "DD-r²SCAN": -56, "r²SCAN": -52}}}}, {"charge": -1, "net_spin_μB": 0, "structure_in_HSE06": {"point_group_within_0.1_Å": "-1", "in_words": "One H lies between the sites, with 2 La at 1.94 Å and 4 O at 2.10 to 2.12 Å. The host's other largest moves are O by 0.34 Å and O by 0.33 Å.", "nearest_atoms_Å": ["H 0.00 0.00 0.00", "La 0.04 1.58 1.12", "La -0.02 -1.58 -1.12", "O -1.49 -0.99 1.13", "O -1.48 0.73 -1.30", "O 1.50 0.98 -1.13", "O 1.49 -0.73 1.29"]}, "Bader_charges_and_volumes_in_HSE06": "H -0.46 e and 4.0 Å³", "elastic_dipole_eV": {"HSE06": [13.2, -2.7, 13.6, -3.9, 1.2, 1.3], "DD-r²SCAN": [12.8, -0.8, 12.7, -4.1, 0.8, 1.0], "r²SCAN": [12.1, -1.4, 12.1, -3.9, 0.8, 1.0]}, "relaxation_volume_Å3": {"HSE06": 6.3, "DD-r²SCAN": 6.1, "r²SCAN": 6.0}, "relaxation_volume_with_the_Fermi_level_at_the_conduction_band_Å3": {"HSE06": 7.8, "DD-r²SCAN": 7.5, "r²SCAN": 6.9}, "slopes_of_the_formation_energy": {"meV_per_%_of_biaxial_strain": {"(0 0 1)": {"HSE06": -44, "DD-r²SCAN": -64, "r²SCAN": -53}}, "meV_per_%_of_strain_under_uniaxial_stress": {"[1 0 0]": {"HSE06": -158, "DD-r²SCAN": -145, "r²SCAN": -142}, "[1 1 0]": {"HSE06": 54, "DD-r²SCAN": 41, "r²SCAN": 44}, "[0 1 0]": {"HSE06": 75, "DD-r²SCAN": 59, "r²SCAN": 61}}}}], "levels": [{"transition": "(+1/-1)", "above_the_valence_band_eV": {"HSE06": 4.31, "DD-r²SCAN": 4.79, "r²SCAN": 3.43}, "growth_of_its_distance_from_the_valence_band_meV_per_GPa": {"HSE06": 7, "DD-r²SCAN": 7, "r²SCAN": 6}, "growth_of_its_distance_from_the_conduction_band_meV_per_GPa": {"HSE06": -16, "DD-r²SCAN": -15, "r²SCAN": -12}}], "agreement_of_the_methods": "Each of the defect's volumes and slopes has 3 methods. Of the 14 that aren't close to zero, they agree on every sign, and their range is a median 14% of the largest size. They agree on the order of the charges' volumes.", "series_in_HSE06": {"hydrostatic_pressure": {"volume_change_%": [-1.5, 0.0, 1.5], "pressure_GPa": [3.1, 0.0, -2.89], "band_gap_eV": [5.426, 5.456, 5.486], "charge_+1": {"change_in_formation_energy_meV": [78, 0, -78], "the_same_at_the_conduction_band_meV": [48, 0, -48], "mean_distance_from_H_to_its_1_nearest_O_Å": [0.976, 0.976, 0.976]}, "charge_-1": {"change_in_formation_energy_meV": [117, 0, -116], "mean_distance_from_H_to_its_2_nearest_La_Å": [1.927, 1.938, 1.95]}, "(+1/-1)_above_the_valence_band_eV": [4.328, 4.309, 4.29]}, "biaxial_strain_on_(0 0 1)": {"strain_%": [-2.0, -1.0, 0.0, 1.0, 2.0], "stress_GPa": [-9.81, -4.72, 0.0, 4.4, 8.5], "volume_change_per_unit_strain": 1.55, "band_gap_eV": [5.244, 5.36, 5.456, 5.516, 5.526], "rise_of_the_valence_top_beyond_its_mean_slope_meV": [13, 3, 0, 23, 87], "charge_+1": {"change_in_formation_energy_meV": [null, null, 0, -76, -118], "the_same_at_the_conduction_band_meV": [null, null, 0, -16, -48], "mean_distance_from_H_to_its_1_nearest_O_Å": [null, null, 0.976, 0.981, 0.984]}, "charge_-1": {"change_in_formation_energy_meV": [165, 22, 0, -81, -340], "mean_distance_from_H_to_its_2_nearest_La_Å": [1.924, 1.925, 1.938, 1.95, 2.103]}, "(+1/-1)_above_the_valence_band_eV": [null, null, 4.309, 4.307, 4.198]}, "uniaxial_stress_along_[1 0 0]_unless_another_is_named": {"strain_%": [-1.0, 0.0, 1.0], "stress_GPa": [-2.82, 0.0, 3.0], "volume_change_per_unit_strain": 0.34, "band_gap_eV": [4.99, 5.456, 5.163], "rise_of_the_valence_top_beyond_its_mean_slope_meV": [78, 0, 32], "charge_+1": {"direction": ["[1 1 0]", null, "[1 0 0]"], "change_in_formation_energy_meV": [28, 0, 2], "the_same_at_the_conduction_band_meV": [-439, 0, -291], "mean_distance_from_H_to_its_1_nearest_O_Å": [0.977, 0.976, 0.974]}, "charge_-1": {"direction": ["[0 1 0]", null, "[1 0 0]"], "change_in_formation_energy_meV": [-120, 0, -132], "mean_distance_from_H_to_its_2_nearest_La_Å": [1.935, 1.938, 1.933]}, "(+1/-1)_above_the_valence_band_eV": [4.235, 4.309, 4.242]}}, "run_times": ["HSE06 relaxation and search for lower states of the perfect supercell, in the DFT code (160 atoms): 37 s on one H200.", "HSE06 relaxation and search for lower states, in the DFT code, 3 runs (161 atoms): 39 to 43 s each on one H200.", "HSE06 relaxations and searches for lower states under strain of the perfect supercell, in the DFT code, 5 runs (160 atoms): 50 to 96 s each on one H200.", "HSE06 relaxations and searches for lower states under strain, in the DFT code, 2 runs (161 atoms): 188 to 480 s each on one H200.", "DD-r²SCAN relaxation and search for lower states of the perfect supercell, in the DFT code (160 atoms): 49 s on one H200.", "DD-r²SCAN relaxation and search for lower states, in the DFT code, 2 runs (161 atoms): 41 to 50 s each on one H200.", "r²SCAN relaxation and search for lower states of the perfect supercell, in the DFT code (160 atoms): 339 s on 8 vCPUs (AMD EPYC).", "r²SCAN relaxation and search for lower states, in the DFT code, 2 runs (161 atoms): 227 to 257 s each on 8 vCPUs (AMD EPYC)."]}